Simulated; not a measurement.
{"film": "amorphous In–Ga–Zn oxide (In:Ga:Zn = 3:1:1)", "defect": "one added F", "series": "Added F atoms in amorphous In–Ga–Zn oxide (In:Ga:Zn = 3:1:1), from site to site", "method": "Plane-wave PAW DFT in our DFT code, at the one k-point (¼, ¼, ¼) and at the film's own fixed lattice. r²SCAN found the structures, with the middle of a smooth cutoff at 330 eV in the searches and then at 540 eV. HSE06, DD-PBE0 and HISS are single points at those structures, at 510 eV. DD-PBE0 has 1/ε∞ = 0.26 of exact exchange, by the film's calculated ε∞, and HISS is a double range-separated hybrid. An even number of electrons was relaxed without spin, and then tested for a lower magnetic state in r²SCAN, but not in the hybrids. \"HSE06, relaxed\" is no single point, but has each structure converged again in HSE06. At each charge DFT relaxed starting structures about the site. Where a first round of those gave a form of the wanted sort, with an even number of electrons, a learned potential proposed more. The lowest form of that sort was taken, which needn't be the lowest in the cell. Where hops were searched, it then settled, step by step, into any lower minimum that it reaches with its charge kept, either over less than 0.2 eV or, if that minimum is no hop away, by a way no higher than its lowest hop. The film wasn't annealed about it. Only the ion F⁻ was searched, between the film's atoms or in the place of an O that it pushes out. The first starts lay within about 3.5 Å of the chosen O, and were followed wherever they relaxed to. A hop moves the defect by over 1.5 Å, or changes which anions are bonded to each other. It keeps its charge all the way, and in r²SCAN has a barrier back of at least 0.15 eV. Ways on which the charge leaves for a band weren't aimed at, and don't count. A move of under 2.5 Å counts only if the ion both loses a metal and gains one. Changing places with an O was hardly searched. A hop may only cross the void that it's in, and leaving that can take several times as much, so the lowest doesn't show how mobile it is. A hop's barrier is r²SCAN's highest saddle over the start, with no zero-point energy or correction for images. Where it has several, those within 0.1 eV of that one were tested too, and some lower ones, as where its prefactor is large. Its rate adds the waiting time over any of them that lengthens the wait by a quarter or more in some method. An untested one may still be the slowest. A rate is along that one way, and counts no time in any minimum but the start. A hop's end may fall further. A single hop may be undone, so these aren't the activation energies of diffusion. Climbing-image nudged elastic bands (NEBs) ran towards the likeliest neighbouring minima. A saddle was sought at each hump, and any that converged was relaxed down both sides, until saddles, or NEBs with no hump, joined the two ends, or a few rounds had run. The lowest hops found are given, with each sort of end in turn. Rates are from harmonic transition-state theory with quantum modes and no thermal expansion, times Skodje and Truhlar's tunnelling factor for a parabolic barrier. A prefactor is one saddle's rate divided by exp(−barrier/kT), so it includes the zero-point energy, which the barrier leaves out. Every method's rate has r²SCAN's prefactor, in which any other mode within 15 cm⁻¹ of zero counts as 15. The modes are the whole cell's, at the lower cutoff. Structures and charges are r²SCAN's. A way that was still unjoined after a few rounds of NEBs was dropped, unless those put it under every joined hop, in which case more were run. In, Ga and Zn count as bonded to O, F or N within 2.65, 2.35 and 2.5 Å, and to Cl within 0.35 more. Two anions are bonded within 2.1 Å, or 2.3 with Cl. A metal's count of O leaves out an added O₂. Its bond to O is broken or made if it passes that length by 0.15 Å on both sides.", "film's_making": "The film is modelled by 8 cubic, periodic and stoichiometric cells of 168 atoms, with no surface and no hydrogen of their own. A learned potential cooled each from a melt, at 10 K/ps from 1,900 to 700 K, at no pressure. r²SCAN relaxed the cells to zero pressure, though a cube keeps a shear stress of about 1 GPa, and aged them: it put a vacancy (neutral, and +2) or a proton at each O, or a hydride beside each metal atom, relaxed, undid that and relaxed again, and kept any form that was over 0.04 eV lower with no O–O or metal–metal bond. A wider search can still find lower ones. A sputtered or ALD film isn't made so, and its structure may differ.", "known_errors": "At 14 sites of seven such defects in two compositions, r²SCAN's search was repeated with about twice the starts and paths. Two, of F and Cl in an O's place, found lower starts and hadn't ended. Of the others' 14 lowest barriers, eight stayed within 0.05 eV, and six fell, by 3 to 23%, so a lower hop is often missed. Converged again in cells four times as large, in r²SCAN at the lower cutoff, 13 barriers moved by 0.06 eV (root mean square; 4% of their mean), and one of them by about 20%. Another, which moves 26 atoms, didn't converge there. At the same structures, 94 r²SCAN barriers, none of them O₂'s, differed in VASP by 0.05 eV (root mean square; 4% of their mean), and the oxide ion's by 9%. Against the RPA at the same structures, 131 barriers of F, Cl, N₂ and the oxide ion differed by 8% in r²SCAN, 4% in HSE06, 5% in DD-PBE0 and 14% in HISS (root mean squares, over their mean of 1.3 eV). These defects' prefactors weren't tested, and nor was the harmonic approximation.", "lab_check": "We know of no measured barrier or rate that is surely this defect's, so these values are unchecked.", "cell": {"atoms": "In42 Ga14 Zn14 O98", "side_Å": 13.0, "film's_density_g/cm³": 6.27}, "site": "cell 3, site 136, an O that was chosen at random, apart from its cell's others", "charges": [{"charge": "−1", "start": {"it_is": "a fluoride ion", "its_anions": [{"atom": "F", "its_metals_(and_how_many_O_each_has)": "Ga at 1.95 Å (4 O), Zn at 2.12 Å (4 O), In at 2.25 Å (4 O)", "Bader_charge_e": -0.8}]}, "search": "21 relaxations at neighbouring places, 27 NEBs and 22 saddles, some of which may be the same", "hops": [{"hop": "F moves to another place", "its_move_Å": 2.88, "its_metals": {"kept": "none", "lost": "InGaZn", "gained": "GaZn"}, "saddles_on_the_way": 2, "film's_change": {"furthest_move": "F by 2.88 Å", "move_over_0.5_Å": "1 F, 3 O and 1 Ga", "bonds_broken": "2 Ga–O", "bonds_made": "1 In–O, 1 Ga–O and 1 Zn–O"}, "saddle": {"its_unstable_mode_moves_most": "F", "its_anions": [{"atom": "F", "its_metals_(and_how_many_O_each_has)": "Zn at 1.91 Å (3 O)", "Bader_charge_e": -0.8}], "atoms_within_3.5_Å_of_the_moving_F_xyz": "F 0.00 0.00 0.00; Zn 0.68 -1.50 -0.96; O 2.35 1.04 0.56; O -0.69 -1.33 2.22; O -0.65 1.75 2.04; Ga 1.13 -1.47 2.11; In -1.64 2.39 0.33; O 0.10 2.79 -0.91; O -0.31 -1.46 -2.57; Ga 1.84 2.33 -0.61; Ga -1.42 0.24 2.72; O 0.27 -3.10 0.17; O -2.93 0.99 -0.45; O 2.55 -0.99 -1.65; O 2.51 -1.92 1.04; In 1.50 1.97 2.25", "imaginary_wavenumber_cm⁻¹": 77}, "end": {"it_is": "a fluoride ion", "its_anions": [{"atom": "F", "its_metals_(and_how_many_O_each_has)": "Ga at 1.90 Å (4 O), Zn at 2.09 Å (4 O)", "Bader_charge_e": -0.79}]}, "end_over_the_start_eV": {"r²SCAN": 0.62, "HSE06": 0.52, "DD-PBE0": 0.52, "HISS": 0.45, "HSE06, relaxed": 0.52}, "barrier_eV": {"r²SCAN": 1.11, "HSE06": 1.01, "DD-PBE0": 1.01, "HISS": 0.93, "HSE06, relaxed": 1.01}, "barrier's_range_across_methods": {"eV": 0.18, "percent_of_their_mean": 18}, "zero-point_change_eV": 0.01, "other_saddles_that_slow_it": [{"over_r²SCAN's_highest_eV": {"r²SCAN": -0.03, "HSE06": -0.03, "DD-PBE0": -0.03, "HISS": -0.02}, "imaginary_wavenumber_cm⁻¹": 70, "zero-point_change_eV": 0.0, "prefactor_THz": {"100 °C": 44.0, "250 °C": 52.0, "400 °C": 55.0}}], "rates": {"100 °C": {"prefactor_THz": 26.0, "log10_of_the_rate_per_second": {"r²SCAN": -1.7, "HSE06": -0.3, "DD-PBE0": -0.3, "HISS": 0.7, "HSE06, relaxed": -0.4}, "range_in_decades": 2.5}, "250 °C": {"prefactor_THz": 31.0, "log10_of_the_rate_per_second": {"r²SCAN": 2.6, "HSE06": 3.6, "DD-PBE0": 3.6, "HISS": 4.4, "HSE06, relaxed": 3.6}, "range_in_decades": 1.7}, "400 °C": {"prefactor_THz": 34.0, "log10_of_the_rate_per_second": {"r²SCAN": 5.1, "HSE06": 5.8, "DD-PBE0": 5.8, "HISS": 6.4, "HSE06, relaxed": 5.8}, "range_in_decades": 1.4}}, "notes": ["Its rates count the other saddle given too, while the barrier and the prefactor beside them are those of r²SCAN's highest alone. A height over it is from single points at both saddles, as the search left them, with spin tested only at a narrow gap. Relaxed HSE06 takes HSE06's."]}, {"hop": "F moves to another place", "its_move_Å": 4.12, "its_metals": {"kept": "none", "lost": "InGaZn", "gained": "In3"}, "saddles_on_the_way": 2, "film's_change": {"furthest_move": "F by 4.12 Å", "move_over_0.5_Å": "1 F and 1 O"}, "saddle": {"its_unstable_mode_moves_most": "F", "its_anions": [{"atom": "F", "its_metals_(and_how_many_O_each_has)": "Zn at 1.92 Å (3 O)", "Bader_charge_e": -0.8}], "atoms_within_3.5_Å_of_the_moving_F_xyz": "F 0.00 0.00 0.00; Zn 1.61 -0.84 -0.63; O 0.51 -0.69 2.59; O -1.98 1.93 -0.09; O 1.01 -0.89 -2.44; O 1.38 -2.54 0.41; O -2.31 -1.83 0.66; In -2.94 0.32 0.92; In -0.57 -3.04 0.49; Ga -0.29 0.85 3.07; O 0.46 2.32 2.31; In -0.63 3.20 0.80; In -2.24 1.44 -2.10; O 3.03 1.47 0.90", "imaginary_wavenumber_cm⁻¹": 75}, "end": {"it_is": "a fluoride ion", "its_anions": [{"atom": "F", "its_metals_(and_how_many_O_each_has)": "In at 2.26 Å (6 O), In at 2.35 Å (5 O), In at 2.64 Å (5 O)", "Bader_charge_e": -0.81}]}, "end_over_the_start_eV": {"r²SCAN": 0.94, "HSE06": 0.9, "DD-PBE0": 0.89, "HISS": 0.86, "HSE06, relaxed": 0.91}, "barrier_eV": {"r²SCAN": 1.22, "HSE06": 1.14, "DD-PBE0": 1.15, "HISS": 1.16, "HSE06, relaxed": 1.14}, "barrier's_range_across_methods": {"eV": 0.08, "percent_of_their_mean": 7}, "zero-point_change_eV": 0.0, "rates": {"100 °C": {"prefactor_THz": 26.0, "log10_of_the_rate_per_second": {"r²SCAN": -3.1, "HSE06": -1.9, "DD-PBE0": -2.1, "HISS": -2.2, "HSE06, relaxed": -2.0}, "range_in_decades": 1.1}, "250 °C": {"prefactor_THz": 28.0, "log10_of_the_rate_per_second": {"r²SCAN": 1.7, "HSE06": 2.5, "DD-PBE0": 2.4, "HISS": 2.3, "HSE06, relaxed": 2.4}, "range_in_decades": 0.8}, "400 °C": {"prefactor_THz": 30.0, "log10_of_the_rate_per_second": {"r²SCAN": 4.3, "HSE06": 5.0, "DD-PBE0": 4.9, "HISS": 4.8, "HSE06, relaxed": 4.9}, "range_in_decades": 0.6}}}], "barriers_of_the_other_hops_that_were_found,_in_r²SCAN_at_the_lower_cutoff_eV": [1.42, 1.5, 1.58, 1.59, 1.95, 2.49]}], "note_on_the_runs": "A run of rough relaxations has up to four, with the time of all and the steps of the longest.", "run_times": ["rough r²SCAN relaxations of a search, in our DFT code, 6 runs (169 atoms): 380 to 1,436 s each on 4 vCPUs (AMD EPYC, Intel Xeon).", "rough r²SCAN bands, with their saddles and descents, in our DFT code, 27 runs (169 atoms): 195 to 6,545 s each on 4 vCPUs (AMD EPYC, Intel Xeon).", "r²SCAN saddle search and single point, in our DFT code, 2 runs (169 atoms): 719 to 741 s each on 8 vCPUs (Intel Xeon).", "single points in HSE06, DD-PBE0, HISS, with the search for lower states, in our DFT code, 4 runs (169 atoms): 39 to 53 s each on one H100.", "HSE06 saddle search and single point, in our DFT code, 2 runs (169 atoms): 35 to 44 s each on one H100.", "r²SCAN relaxation and single point, in our DFT code, 2 runs (169 atoms): 568 to 686 s each on 8 vCPUs (Intel Xeon).", "HSE06 relaxation and single point, in our DFT code, 2 runs (169 atoms): 30 to 33 s each on one H100.", "the whole cell's rough r²SCAN force constants, by finite differences, in our DFT code, 5 runs (169 atoms): 206 to 258 s each on one H100.", "single points in r²SCAN, HSE06, DD-PBE0, HISS, with the search for lower states, in our DFT code, 4 runs (169 atoms): 42 to 47 s each on one H100."]}